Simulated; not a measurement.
{"formula": "K7PaP4", "space_group": "Pmn2_1", "property": "orbital make-up of the electronic states", "method": {"name": "r²SCAN+rVV10, with Löwdin's projections of the states", "program": "our DFT code", "known_error": "In our tests on 61 crystals, our DFT code and VASP agreed within 0.05 eV on a centre and 1 point on a share nine times in ten, but another choice of orbitals often changes a share by 10 to 60% of itself, and typically moves a centre by 0.1 eV, or by 0.3 for an early metal's d and 0.7 for a metal's p."}, "notes": ["Our DFT code projects the states on free atoms' orbitals, made orthogonal by Löwdin's method, and our own script averages over energy, so counts and shares are approximate.", "A shell's centre is the mean energy of the middle 80% of its filled states, over all its element's atoms, and its marks are the means around their 10% and 90% points. Its count includes its share of the bonds, so a formally empty shell has one too.", "Energies are from the valence-band top, and states are counted down to −12 eV, or −17 for K 3p, Pa 6d and P 3p. A shell may have gaps between its marks, so its centre is a mean and needn't be a level. Weight in a distant band can pull a mark far out, and the centre too.", "In reality the 5f states of Pa are much changed by spin–orbit coupling and by correlation, which are left out, so their figures are only a rough guide.", "The shares of the highest filled and the lowest empty state are means over any states that are degenerate with them. Those within 0.3 eV can differ, since a flatter band nearby can outweigh that state.", "The rest of the states lies in shells that aren't named, such as most elements' outer s, or in no orbital, as between the atoms. Most metals' empty p shells aren't projected on, so their neighbours' counts and shares take in part of that weight.", "The d shell of Pa is wide enough to take in part of the neighbours' states, so its weight in the filled states can be too high.", "The remaining notes are on the crystal's structure and ground state.", "Few compounds of Pa have been made, so a missing competing phase is likelier than usual.", "The gap in r²SCAN+rVV10 is typically 20 to 30% too narrow, by our tests.", "With spin–orbit coupling a gap in r²SCAN+rVV10 is usually too narrow, so it needn't be nearer the real one than the gap without."], "values": {"filled_shells": {"K 3p": {"electrons_per_atom": 6.0, "centre_eV": -14.32, "lower_mark_eV": -14.8, "upper_mark_eV": -14.0}, "Pa 6d": {"electrons_per_atom": 3.3, "centre_eV": null, "lower_mark_eV": null, "upper_mark_eV": -0.9}, "Pa 5f": {"electrons_per_atom": 1.5, "centre_eV": -0.55, "lower_mark_eV": -2.3, "upper_mark_eV": -0.3}, "P 3p": {"electrons_per_atom": 4.3, "centre_eV": -0.75, "lower_mark_eV": -1.5, "upper_mark_eV": -0.2}}, "shares_within_0.3_eV_of_the_valence_band_top_percent": {"P 3p": 84, "Pa 5f": 4, "Pa 6d": 2, "the rest": 10}, "shares_within_0.3_eV_of_the_conduction_band_bottom_percent": {"Pa 5f": 84, "Pa 6d": 3, "P 3p": 1, "the rest": 12}, "shares_of_the_highest_filled_state_percent": {"P 3p": 90, "Pa 5f": 2, "Pa 6d": 1, "the rest": 8}, "shares_of_the_lowest_empty_state_percent": {"Pa 5f": 63, "P 3p": 3, "the rest": 33}}, "structure": {"cell": {"a": 10.153, "b": 9.222, "c": 8.107}, "sites": [["K", "2a", 0, 0.0502, 0], ["K", "2a", 0, 0.3418, 0.2308], ["K", "2a", 0, 0.9274, 0.4636], ["K", "4b", 0.2125, 0.547, 0.49], ["K", "4b", 0.2188, 0.1666, 0.6659], ["Pa", "2a", 0, 0.6787, 0.8616], ["P", "2a", 0, 0.4007, 0.782], ["P", "2a", 0, 0.6805, 0.1853], ["P", "4b", 0.2156, 0.8217, 0.767]], "relaxed_in": "r²SCAN+rVV10", "starting_structure": "a guess, made by putting other elements into another crystal's structure, and relaxing or resizing it with learned potentials"}, "ground_state": {"method": "r²SCAN+rVV10", "program": "our DFT code", "energy_above_hull_meV_per_atom": 0, "magnetic_order": "none"}, "notes_on_the_results": {"notes": ["Part of Pa 6d lies far down, among the s bands, which pull its lower mark down to −8.0 eV, and can pull its centre too, which comes out at −2.03 eV, so neither is given as a value.", "The highest energy at which K 3p holds most of the states is −13.97 eV, and the next band begins 5.30 eV above that."]}, "run_times": {"this_property": ["Our DFT code, r²SCAN+rVV10 single point with density of states (24 atoms, 3×3×3 k-mesh, 252-point k-mesh for the density of states): 80 s on 16 vCPUs (AMD EPYC)."]}}